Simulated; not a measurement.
{"formula": "K5CaTaP4", "space_group": "Cc", "property": "orbital make-up of the electronic states", "method": {"name": "r²SCAN+rVV10, with Löwdin's projections of the states", "program": "our DFT code", "known_error": "In our tests on 61 crystals, our DFT code and VASP agreed within 0.05 eV on a centre and 1 point on a share nine times in ten, but another choice of orbitals often changes a share by 10 to 60% of itself, and typically moves a centre by 0.1 eV, or by 0.3 for an early metal's d and 0.7 for a metal's p."}, "notes": ["Our DFT code projects the states on free atoms' orbitals, made orthogonal by Löwdin's method, and our own script averages over energy, so counts and shares are approximate.", "A shell's centre is the mean energy of the middle 80% of its filled states, over all its element's atoms, and its marks are the means around their 10% and 90% points. Its count includes its share of the bonds, so a formally empty shell has one too.", "Energies are from the valence-band top, and states are counted down to −17 eV. A shell may have gaps between its marks, so its centre is a mean and needn't be a level. Weight in a distant band can pull a mark far out, and the centre too.", "The shares of the highest filled and the lowest empty state are means over any states that are degenerate with them. Those within 0.3 eV can differ, since a flatter band nearby can outweigh that state.", "The empty d shell of Ca is projected on for the shares, and not for the counts.", "The d shell of Ca is wide enough to take in part of the neighbours' states, so its weight in the filled states can be too high.", "These states are calculated without spin–orbit coupling, which would split Ta 5d.", "The remaining notes are on the crystal's structure and ground state.", "The gap in r²SCAN+rVV10 is typically 20 to 30% too narrow, by our tests."], "caution": "Some of these results are doubtful; see the notes after them.", "structure": {"cell": {"a": 10.007, "b": 17.415, "c": 7.503, "beta": 94.18}, "sites": [["K", "4a", 0, 0.0284, 0], ["K", "4a", 0.0062, 0.3612, 0.3111], ["K", "4a", 0.231, 0.4287, 0.7615], ["K", "4a", 0.2924, 0.068, 0.3425], ["K", "4a", 0.2972, 0.2643, 0.4978], ["Ca", "4a", 0.1997, 0.2353, 0.0059], ["Ta", "4a", 0.0035, 0.1717, 0.6047], ["P", "4a", -0.0017, 0.3004, 0.7164], ["P", "4a", 0.0241, 0.1738, 0.2885], ["P", "4a", 0.1965, 0.109, 0.745], ["P", "4a", 0.2971, 0.3897, 0.1695]], "relaxed_in": "r²SCAN+rVV10", "starting_structure": "a guess, made by putting other elements into another crystal's structure, and relaxing or resizing it with learned potentials"}, "values": {"filled_shells": {"K 3p": {"electrons_per_atom": 6.0, "centre_eV": -14.18, "lower_mark_eV": -14.5, "upper_mark_eV": -13.8}, "Ta 5d": {"electrons_per_atom": 3.9, "centre_eV": null, "lower_mark_eV": null, "upper_mark_eV": -1.3}, "P 3p": {"electrons_per_atom": 4.5, "centre_eV": -1.16, "lower_mark_eV": -2.3, "upper_mark_eV": -0.1}}, "shares_within_0.3_eV_of_the_valence_band_top_percent": {"P 3p": 89, "Ca 3d": 4, "Ta 5d": 1, "the rest": 7}, "shares_within_0.3_eV_of_the_conduction_band_bottom_percent": {"Ta 5d": 18, "P 3p": 5, "Ca 3d": 3, "the rest": 74}, "shares_of_the_highest_filled_state_percent": {"P 3p": 92, "Ca 3d": 1, "the rest": 6}, "shares_of_the_lowest_empty_state_percent": {"Ta 5d": 18, "Ca 3d": 3, "P 3p": 2, "the rest": 77}}, "ground_state": {"method": "r²SCAN+rVV10", "program": "our DFT code", "energy_above_hull_meV_per_atom": 0, "magnetic_order": "none"}, "notes_on_the_results": {"notes": ["Part of Ta 5d lies far down, among the s bands, which pull its lower mark down to −6.2 eV, and can pull its centre too, which comes out at −1.90 eV, so neither is given as a value.", "The highest energy at which K 3p holds most of the states is −13.70 eV, and the next band begins 4.25 eV above that.", "The rest of the states lies in shells that aren't named, such as most elements' outer s, or in no orbital, as between the atoms. At the conduction-band bottom it is so large that the named shells are a poor description. Most metals' empty p shells aren't projected on, so their neighbours' counts and shares take in part of that weight."]}, "run_times": {"this_property": ["Our DFT code, r²SCAN+rVV10 single point with density of states, 2 runs (22 atoms, 36 k-points, 392-point k-mesh for the density of states): 93 s to 2.2 min each on 16 vCPUs (AMD EPYC).", "Of these, the runs added for the analysis of the shells (methods run: r²SCAN+rVV10) used 25 vCPU-minutes.", "Of these, the runs added for the analysis of the band edges (methods run: r²SCAN+rVV10) used 36 vCPU-minutes.", "A calculation may also rest on runs that weren't added for it."]}}